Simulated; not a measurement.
{"material": "I4/mcm W₂B(001) on P-31m PbSb₂O₆(10-12)", "family": "metals on semiconductors and insulators", "design": {"substrate": "PbSb2O6", "film": "W2B", "fit": 1}, "method": "One abrupt interface between two stoichiometric slabs in vacuum, at 0 K, with the film strained to the substrate. Indices are on the axes of each space group's standard setting. Each crystal was relaxed beforehand in r²SCAN+rVV10 in VASP. The learned potential PET-MAD ranked its faces and endings, and with D3 chose the arrangement, and but for magnetic metals and some other magnets set the film's thinning and inner displacements and each slab's far face, which DFT holds as they are. r²SCAN+rVV10 in our DFT code (PAW, 480 eV, dipole correction) relaxed up to 6 Å on each side of the interface, and the same atoms of each slab alone, for up to three pairs of endings. The values are those of the pair with the highest work of separation less the cost of its two cuts, which is the potential's less what the bare slabs gain in DFT. Band edges are those of the unstrained bulk crystals in HSE06, plus any spin–orbit shift from r²SCAN in VASP, lined up by the atoms' potentials in each slab's middle, and followed to the interface along any field there.", "check_against_measurements": {"summary": "The barriers were compared with published measurements on 249 pairs, whatever face was measured and with a pair's two barriers related by its measured gap, and were 0.45 eV off for electrons and 0.53 for holes (root mean square), with the largest misses on wide gaps. Their differences between two substrates under one metal beat predicting none, though for electrons only narrowly without the gaps of over 5 eV, but those between two metals on one substrate didn't: they were 0.44 eV off against 0.38, though 70% of those measured at 0.2 eV or more had the right sign. The works were compared with those of 62 pairs, mostly from liquid drops on ceramics or glass and then raised by 28% (the median by which the solid metals' calculated surface energies exceed their liquids' measured surface tensions), and were 0.76 J/m² too high on average, most of all on nitrides, SiC and diamond, and their differences were worse than predicting none (1.04 against 0.54 J/m²). The dipole is unchecked. Where two metals' barriers were calculated to differ by 0.65 eV or more, the measured difference was typically a third of that, so a ranking of metals is the calculation's, and may not hold in real contacts. The 25 electron barriers that were calculated at 0.6 eV or less, with 1.5 eV or more for holes, were 0.5 eV too low on average. About a fifth of the library was added after this comparison: most of its magnets, ordered alloys and semimetals, every crystal of over 24 atoms, and those with Pr, Nd or a noble gas. Eleven electron barriers with those metals, seven of them Cr's, were then 0.77 eV off, or 0.43 without Cr on BN, which was 2.2 eV too low. Three more were stopped unfinished.", "properties": {"electron barrier": {"bar": "missed, with an error in a change of substrate of 0.63 eV, against a bar of 0.40 and 1.31 for predicting no change", "least_change_taken_as_resolved": "0.65 eV"}, "hole barrier": {"bar": "missed, with an error in a change of substrate of 0.80 eV, against a bar of 0.40 and 1.71 for predicting no change", "least_change_taken_as_resolved": "0.8 eV"}}, "failed": {"a barrier's change between two metals on one substrate": "an error of 0.44 eV, against a bar of 0.40 and 0.38 for predicting no change", "work of separation": "an error in a change of 1.04 J/m², against a bar of 0.45 and 0.54 for predicting no change"}}, "known_limit": "Against measurements of liquid metals on crystals with a gap, this method's works of separation did worse than predicting no change. They are those of ideal, clean faces, and can be many times the measured ones, above all on diamond, SiC and nitrides.", "warnings": ["Nothing tests how far the two crystals would react in time, or whether this interface could be grown. Other faces, endings or oxygen contents can give very different values."], "caution": "Some of these results are doubtful; see the notes after them.", "substrate": {"formula": "PbSb2O6", "space_group": "P-31m", "lattice_lengths_A": [5.313, 5.313, 5.35], "face": "(10-12)", "cells_in_the_ending": 1, "outer_planes_before_relaxing": "SbO, O at 0.5 Å, PbO₂ at 1.0 Å, SbO at 1.6 Å", "on_the_relaxed_bare_face": "each element's outermost atom lies at a depth of 0.0 Å for O, 0.7 Å for Sb and 1.1 Å for Pb", "hse06_gap_eV": 3.21, "r2scan_rvv10_gap_without_spin_orbit_coupling_eV": 2.53, "spin_orbit_coupling_included": true, "bare_ionisation_energy_eV": 7.38, "bare_electron_affinity_eV": 4.16}, "film": {"formula": "W2B", "space_group": "I4/mcm", "lattice_lengths_A": [5.542, 5.542, 4.753], "face": "(001)", "cells_in_the_ending": 1, "outer_planes_before_relaxing": "W₄, B₂ at 1.2 Å, W₄ at 2.4 Å", "on_the_relaxed_bare_face": "each element's outermost atom lies at a depth of 0.0 Å for W and 1.1 Å for B", "note": "The lattice lengths are the unstrained crystal's, and the bare levels the strained film's.", "bare_work_function_eV": 5.42}, "fit": "2 cells of W₂B(001) on 1 of PbSb₂O₆(10-12), with [010] along [1-210], in 56.6 Å² and 132 atoms; the film is strained by −4.0% and −4.1% in the plane and +3.9% along its normal", "values": {"electron_barrier_eV": 0.32, "hole_barrier_eV": 2.89, "work_of_separation_J_per_m2": 2.98, "shortest_distance_across_A": 2.0, "interface_dipole_eV": 0.93}, "standard_errors": {}, "definitions": {"electron_barrier_eV": "The substrate's conduction edge less the Fermi level.", "hole_barrier_eV": "The Fermi level less the substrate's valence edge.", "work_of_separation_J_per_m2": "The energy to part the interface into two relaxed slabs, with the film still strained.", "shortest_distance_across_A": "The shortest distance between an atom of the substrate and one of the film.", "interface_dipole_eV": "How far joining raises the film's levels against the substrate's, from where a common vacuum level puts them."}, "search": ["the learned potential PET-MAD, with D3's dispersion, relaxed 32 placings of 3 pairs of endings, and has a work of separation of 3.22 J/m² for this one", "PbSb₂O₆ ends, before relaxing and in one cell of its face, in SbO, O at 0.5 Å, PbO₂ at 1.0 Å, SbO at 1.6 Å", "W₂B ends, before relaxing and in one cell of its face, in W₄, B₂ at 1.2 Å, W₄ at 2.4 Å"], "other_endings": ["in the same DFT with W₂B ending in B, W₄ at 1.2 Å, B₂ at 2.4 Å (the cut goes through a plane of B₂, and leaves it partly filled, with B), which ranks 0.60 J/m² behind: electron barrier 0.28 eV, hole barrier 2.94 eV, dipole +0.68 eV and work of separation 2.33 J/m², with a bare work function of 5.12 eV for W₂B and B–O nearest across (its joined cell's furthest atom, of O, moved 1.79 Å; less sure, for a rearranged joined cell and the start of a reaction or of mixing)"], "bonding": "shortest distance across 2.00 Å (W–O, the film's atom first); contacts within 1.17 times their covalent radii and 0.7 Å of both atoms' shortest: W–O 15.9 per nm² at 2.00–2.26 Å, W–Sb 1.8 per nm² at 2.64 Å", "structure": {"cell_A": [[5.313, 0.0, 0.0], [0.0, 10.645, 0.0], [0.0, 0.0, 44.8]], "symbols": "O Sb O O Pb O O Sb O O Sb O O Pb O O Sb O O Sb O O Pb O O Sb O O Sb O O Pb O O Sb O O Sb O O Pb O O Sb O O Sb O O Pb O O Sb O O Sb O O Pb O O Sb O O Sb O O Pb O O Sb O B B W W W W B B W W W W B B W W W W B B W W W W B B W W W W B B W W W W B B W W W W B B W W W W B B W W W W B B W W W W", "substrate_atoms": 72, "positions_from_the_learned_potential_A": [[3.21, 9.74, 7.05], [2.95, 7.93, 7.72], [2.01, 6.44, 7.13], [1.05, 0.9, 7.86], [2.6, 4.23, 8.19], [4.58, 7.27, 8.33], [3.68, 1.87, 8.43], [2.65, 0.14, 8.69], [2.05, 8.88, 9.18], [0.67, 3.4, 9.33], [0.03, 1.46, 9.45], [4.32, 10.42, 9.74], [3.61, 4.77, 10.26], [5.3, 8.17, 10.35], [1.68, 0.77, 10.35], [1.01, 5.77, 10.82], [5.31, 4.08, 11.12], [4.68, 2.21, 11.2], [3.29, 7.26, 11.72], [2.64, 5.4, 11.92], [1.64, 3.7, 12.19], [1.01, 8.79, 12.6], [2.66, 1.4, 12.68], [4.31, 4.66, 12.76], [3.66, 9.75, 13.15], [2.66, 8.05, 13.45], [2.02, 6.17, 13.63], [0.64, 0.61, 14.03], [0.0, 9.37, 14.22], [4.31, 7.68, 14.51], [3.66, 2.12, 14.91], [0.0, 5.38, 14.99], [1.65, 8.63, 15.07], [1.01, 3.08, 15.47], [5.31, 1.38, 15.76], [4.67, 10.14, 15.95], [3.3, 4.59, 16.34], [2.66, 2.71, 16.53], [1.65, 1.01, 16.82], [1.01, 6.1, 17.22], [2.66, 9.36, 17.3], [4.31, 1.97, 17.38], [3.66, 7.06, 17.78], [2.66, 5.36, 18.07], [2.02, 3.48, 18.26], [0.64, 8.57, 18.66], [0.0, 6.69, 18.84], [4.31, 4.99, 19.14], [3.66, 10.08, 19.53], [0.0, 2.69, 19.61], [1.65, 5.95, 19.69], [1.01, 0.42, 20.17], [0.02, 9.35, 20.38], [4.68, 7.44, 20.59], [3.29, 1.93, 21.08], [2.68, 0.03, 21.18], [1.69, 8.92, 21.39], [1.06, 3.36, 22.16], [2.72, 6.62, 21.72], [4.32, 9.89, 21.99], [3.63, 4.36, 22.73], [2.72, 2.59, 22.89], [2.11, 0.69, 23.01], [0.5, 5.84, 23.63], [0.0, 3.97, 23.73], [4.36, 2.19, 23.89], [0.11, 8.23, 25.58], [3.71, 10.0, 24.47], [1.7, 3.24, 24.76], [1.26, 10.6, 25.9], [1.84, 7.05, 24.78], [4.76, 4.15, 25.68], [3.26, 4.52, 37.74], [0.6, 7.18, 37.75], [2.35, 6.27, 36.93], [4.17, 2.77, 36.93], [5.01, 5.44, 36.93], [1.52, 3.61, 36.94], [0.61, 7.18, 35.73], [3.26, 4.52, 35.73], [5.0, 3.6, 34.49], [1.52, 5.44, 34.49], [2.34, 2.78, 34.49], [4.18, 6.26, 34.49], [3.26, 4.52, 33.23], [0.6, 7.18, 33.23], [2.36, 6.29, 32.05], [4.16, 2.76, 32.03], [5.02, 5.42, 32.04], [1.5, 3.61, 32.03], [0.6, 7.18, 30.81], [3.26, 4.51, 30.85], [4.99, 3.61, 29.54], [1.51, 5.4, 29.62], [2.35, 2.78, 29.54], [4.15, 6.26, 29.6], [3.23, 4.47, 28.27], [0.62, 7.2, 28.36], [2.29, 6.21, 27.23], [4.21, 2.76, 27.12], [5.02, 5.49, 27.21], [1.63, 3.56, 26.78], [3.26, 9.85, 37.74], [0.6, 1.86, 37.75], [2.35, 0.95, 36.93], [4.17, 8.1, 36.93], [5.01, 0.11, 36.93], [1.52, 8.93, 36.94], [0.61, 1.86, 35.73], [3.26, 9.84, 35.73], [5.0, 8.92, 34.49], [1.52, 0.12, 34.49], [2.34, 8.1, 34.49], [4.18, 0.94, 34.49], [3.26, 9.84, 33.23], [0.6, 1.86, 33.23], [2.36, 0.96, 32.03], [4.16, 8.09, 32.03], [5.02, 0.1, 32.04], [1.51, 8.94, 32.03], [0.61, 1.87, 30.83], [3.26, 9.84, 30.81], [5.01, 8.93, 29.56], [1.52, 0.11, 29.59], [2.34, 8.09, 29.58], [4.18, 0.96, 29.62], [3.27, 9.81, 28.34], [0.66, 1.93, 28.27], [2.42, 0.89, 27.21], [4.19, 8.06, 27.13], [4.95, 0.24, 27.21], [1.53, 8.9, 27.08]], "relaxed_positions_A": [[3.21, 9.74, 7.05], [2.95, 7.93, 7.72], [2.01, 6.44, 7.13], [1.05, 0.9, 7.86], [2.6, 4.23, 8.19], [4.58, 7.27, 8.33], [3.68, 1.87, 8.43], [2.65, 0.14, 8.69], [2.05, 8.88, 9.18], [0.67, 3.4, 9.33], [0.03, 1.46, 9.45], [4.32, 10.42, 9.74], [3.61, 4.77, 10.26], [5.3, 8.17, 10.35], [1.68, 0.77, 10.35], [1.01, 5.77, 10.82], [5.31, 4.08, 11.12], [4.68, 2.21, 11.2], [3.29, 7.26, 11.72], [2.64, 5.4, 11.92], [1.64, 3.7, 12.19], [1.01, 8.79, 12.6], [2.66, 1.4, 12.68], [4.31, 4.66, 12.76], [3.66, 9.75, 13.15], [2.66, 8.05, 13.45], [2.02, 6.17, 13.63], [0.64, 0.61, 14.03], [0.0, 9.37, 14.22], [4.31, 7.68, 14.51], [3.66, 2.12, 14.91], [0.0, 5.38, 14.99], [1.65, 8.63, 15.07], [1.01, 3.08, 15.47], [5.31, 1.38, 15.76], [4.67, 10.14, 15.95], [3.3, 4.59, 16.34], [2.66, 2.71, 16.53], [1.65, 1.01, 16.82], [1.01, 6.1, 17.22], [2.66, 9.36, 17.3], [4.31, 1.97, 17.38], [3.66, 7.06, 17.78], [2.66, 5.36, 18.07], [2.02, 3.48, 18.26], [0.64, 8.57, 18.66], [0.0, 6.69, 18.84], [4.31, 4.99, 19.14], [3.66, 10.08, 19.53], [0.0, 2.69, 19.61], [1.65, 5.95, 19.69], [1.02, 0.41, 20.09], [0.02, 9.36, 20.39], [4.68, 7.44, 20.57], [3.29, 1.94, 21.03], [2.67, 0.04, 21.16], [1.69, 8.94, 21.37], [1.03, 3.36, 22.06], [2.74, 6.6, 21.78], [4.31, 9.9, 21.98], [3.6, 4.36, 22.66], [2.68, 2.59, 22.85], [2.05, 0.72, 22.93], [0.46, 5.79, 23.56], [-0.02, 3.93, 23.64], [4.34, 2.2, 23.82], [0.05, 8.18, 25.48], [3.61, 9.92, 24.54], [1.68, 3.21, 24.61], [1.22, 10.59, 25.83], [1.75, 6.98, 24.77], [4.9, 4.07, 25.68], [3.24, 4.54, 37.76], [0.58, 7.2, 37.77], [2.33, 6.29, 36.95], [4.15, 2.79, 36.95], [4.99, 5.45, 36.95], [1.5, 3.62, 36.96], [0.59, 7.2, 35.75], [3.24, 4.54, 35.75], [4.98, 3.62, 34.51], [1.5, 5.46, 34.51], [2.32, 2.8, 34.51], [4.16, 6.28, 34.51], [3.24, 4.54, 33.25], [0.58, 7.2, 33.25], [2.34, 6.29, 32.02], [4.16, 2.79, 32.02], [4.99, 5.45, 32.03], [1.49, 3.63, 32.02], [0.58, 7.19, 30.77], [3.25, 4.53, 30.79], [4.97, 3.63, 29.51], [1.5, 5.42, 29.56], [2.34, 2.8, 29.5], [4.14, 6.27, 29.55], [3.17, 4.46, 28.14], [0.55, 7.24, 28.27], [2.31, 6.27, 27.24], [4.2, 2.77, 27.11], [5.02, 5.5, 27.14], [1.49, 3.5, 26.73], [3.24, 9.86, 37.76], [0.58, 1.87, 37.77], [2.33, 0.96, 36.95], [4.15, 8.11, 36.95], [4.99, 0.13, 36.95], [1.5, 8.95, 36.96], [0.59, 1.88, 35.75], [3.24, 9.86, 35.75], [4.98, 8.94, 34.51], [1.5, 0.14, 34.51], [2.32, 8.12, 34.51], [4.16, 0.96, 34.51], [3.24, 9.86, 33.25], [0.58, 1.88, 33.25], [2.34, 0.97, 32.02], [4.15, 8.12, 32.01], [4.99, 0.12, 32.03], [1.5, 8.95, 32.02], [0.6, 1.9, 30.79], [3.24, 9.87, 30.77], [4.98, 8.96, 29.52], [1.5, 0.16, 29.54], [2.32, 8.11, 29.54], [4.18, 0.98, 29.56], [3.25, 9.83, 28.28], [0.67, 1.96, 28.2], [2.42, 0.89, 27.13], [4.13, 8.13, 27.05], [4.97, 0.25, 27.15], [1.52, 8.9, 27.04]], "largest_force_eV_per_A": 0.064}, "notes_on_the_results": {"warnings": ["The joined cell has rearranged, moving an atom of O in PbSb₂O₆ by 2.5 Å, and another search could end elsewhere.", "The crystals have begun to react or mix, and the values include that. These atoms have lost at least half of their shortest bonds to their own crystal, and are bonded to the other: 2 O of PbSb₂O₆ (from Sb to W) and 1 Sb of PbSb₂O₆ (from O to W)."]}, "run_times": ["structure search with the learned potential PET-MAD and D3 (132 atoms): 404 s on 16 vCPUs (AMD EPYC).", "r²SCAN+rVV10 potentials and edges of a bulk crystal in our DFT code (9 atoms): 5 s on 16 vCPUs (AMD EPYC).", "HSE06 band edges of a bulk crystal in our DFT code (9 atoms): 10 s on 16 vCPUs (AMD EPYC).", "r²SCAN+rVV10 relaxation of a slab in our DFT code, 5 runs (60 to 132 atoms): 55 to 493 s each on 16 vCPUs (AMD EPYC).", "r²SCAN+rVV10 single point of a slab in our DFT code, 5 runs (60 to 132 atoms): 40 to 406 s each on 16 vCPUs (AMD EPYC)."]}